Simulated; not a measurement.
{"series": "Thermal ALD from Ni(PF3)4 and AlCl3 and then H2", "what_changes": "the film or its face", "about": "These values are gathered from the members' own records, and the series may have further members that aren't given here. A pair of members is compared in the methods that have both. The methods disagree on it if two put it in opposite orders, each by more than any stated margin, and it's otherwise too close to tell if one is within that margin. Signs are counted likewise. A percentage is null where the mean size is within the margin. Agreement between methods doesn't show that they're right.", "quantities": [{"quantity": "the width of the film's window of self-limited growth up to 400 °C, in K (25 for each temperature in it)", "methods_and_checks": ["Our own mean-field simulations of thermal ALD on one face of the film, every 25 °C from 50 to 650 °C, with rate constants from plane-wave DFT: rev-vdW-DF2's structures and vibrations, and each functional's single points. Doses are 10 Pa of the precursor for 2 s and 100 Pa of each co-reactant for 10 s. optB88-vdW is close kin to rev-vdW-DF2, and RPBE has no dispersion, which can give a molecule a false barrier to landing. The model has only the film's own surface and buries free carbon only where a quantity says so, so it can miss the decomposition that ends a real window. It assumes that by-products never return, so that an uphill cycle can run, that a dose of Si or B limits itself, and that just one layer of a compound film can react in a cycle, and mixes freely. It also assumes that H and a co-reactant's own species don't crowd the precursor's, though in DFT's layers they do. Many windows rest on that, so a note gives rev-vdW-DF2's value with shared crowding where it differs. Each cycle has its own list of steps, whose choice can change a carbon-bearing precursor's growth hundreds of times, and decide whether there is any. A full layer can jam, since a step's products need their whole size in it, which can give a false lack of growth. Growth can be very sensitive to those sizes: making one residue 7% smaller cut one cycle's a hundredfold, and giving fragments that differ only in H their own sizes, in place of one, moved some onsets by over 200 K, in several functionals alike. Growth counts as the film's where it's near its composition, the precursor doesn't go on depositing with its residues, and no one foreign solid stays favoured, with over one atom a nm² of its foreign elements on the face, through all the doses (in unlimited growth, the precursor's) of the last cycle, or of most of the last ones where they swing. One usually is after some dose, so a real film may be impure. Growth doesn't count as self-limited where a longer dose of the precursor, or of a co-reactant with Al or Zn, was found to raise the deposit steeply, to several layers. All four functionals put every checked deposition from a halide, a carbonyl or RuO4 too far uphill, by about half of its enthalpy's mean size, so a lack of growth, or etching, may be false even where they agree. This model missed our pass mark against published processes (70% of each outcome right, and temperatures within 50 K, better than guessing their median and 75% in order). So did an earlier version, whose cases guided its changes. It ran at its own doses, on flat faces, and is fitted to no case, but wasn't built blind to any. Growth counted, self-limited or not, at any temperature that the paper tried, unless one foreign solid stayed favoured. The figures are rev-vdW-DF2's. Its new cases are too few for a pass. Of 6 processes that grew the metal, it grew it in 3, but all of those are just old cases with one more dose. In 6 that grew an oxide or a nitride, it grew no metal, but nothing else either. For 7 precursors, its temperatures of decomposition were a mean 219 K from the published ones (42% of the absolute temperature; +162 K with its sign), or 120 K (23%; +40 K) if their carbon can become graphite, against 85 K for guessing their median. Many of the published ones are only upper bounds, and one is disputed. On the old cases, which are no test of the changes, it grew the metal in 19 of the 24 that did (RPBE in 4, and rev-vdW-DF2 in 2 if every adsorbate crowds every other), and wrongly in 3 of the 11 that didn't. It was off by 78 K (16%; +58 K) in 18 lowest reported temperatures of growth, against 47 K for guessing, and by 267 K (50%; +255 K) in 8 of decomposition, or 126 K (24%; +37 K) with graphite, against 86 K. Temperatures outside 50 to 650 °C count as those ends, and without graphite 9 of the 15 precursors didn't decompose below 650 °C. Most of the processes that grew the metal burn the ligands of Ru, Rh or Ir, and none confirms the model's growth from a chloride, or of a silicide or an aluminide. The model also missed our pass mark on published processes for Co, Cu, Ni, Pt, W and four nitrides, with no silicide or aluminide among them. They were listed beforehand, but the model was then changed after runs on closely related cycles, and a few weren't calculated. In rev-vdW-DF2 it grew the metal in 13 of 15 that did (7 if every adsorbate crowds every other, and 4 in RPBE), though two of those were only a Cu precursor's own decomposition. The count stayed at 13 until more of nitrogen's steps were added, which made it 14, but that came after these results had been seen, so the gain is no test. It grew the metal in just 2 of 12 more that had been set aside as poorer tests. It grew a conducting nitride in 2 of 10 that did, and only from 450 °C. Of 28 that gave an oxide, another nitride or nothing, it wrongly grew the conductor in 11 (4 with that crowding), and nothing in 14. With O₂ or O₃ as the only co-reactant, all 12 processes of Co, Cu, Ni and W really gave oxides, but it gave the metal in 7. It was off by a mean 122 K (23% of the absolute temperature; +89 K with its sign) in 11 lowest reported temperatures of growth, most of all on the nitrides, against 79 K for guessing their median. In 11 temperatures of decomposition, many only bounds and none on Cu or Ni, it was off by 264 K (51%; +264 K), or 135 K (26%; +84 K) with graphite, against 66 K. Those figures count as 650 °C the 2 that didn't grow below that, and the 7 that didn't decompose (1 with graphite)."], "members": [{"member": "NiAl(110)", "note": "In rev-vdW-DF2 at 400 °C a dose converts or removes nearly all of the main solid in the one layer within reach, so with a deeper reach it might go on.", "rev-vdW-DF2": 0.0, "r²SCAN+rVV10": 0.0, "optB88-vdW": 0.0, "RPBE": 0.0}, {"member": "Ni₂Al₃(10-11)", "note": "AlCl2F leaves as fast as its vapour pressure in the model allows at 150 °C in optB88-vdW. That rate is an upper bound, and the pressure can be several powers of ten off, so any etching, onset or end of growth there is unsure.", "rev-vdW-DF2": 0.0, "r²SCAN+rVV10": 0.0, "optB88-vdW": 0.0, "RPBE": 0.0}], "agreement": {"margin": 25.0, "all methods but RPBE": {"on_each_member's_sign": {"agree": 0, "disagree": 0, "too_close_to_tell": 2}, "on_each_pair's_order": {"agree": 0, "disagree": 0, "too_close_to_tell": 1}}, "all methods": {"on_each_member's_sign": {"agree": 0, "disagree": 0, "too_close_to_tell": 2}, "on_each_pair's_order": {"agree": 0, "disagree": 0, "too_close_to_tell": 1}}, "r²SCAN+rVV10 against rev-vdW-DF2": {"on_each_member's_sign": {"agree": 0, "disagree": 0, "too_close_to_tell": 2}, "on_each_pair's_order": {"agree": 0, "disagree": 0, "too_close_to_tell": 1}, "mean_difference": 0.0, "mean_absolute_difference_as_percent_of_the_mean_size": null, "mean_absolute_difference_in_changes_between_members_as_percent_of_their_mean_size": null}, "optB88-vdW against rev-vdW-DF2": {"on_each_member's_sign": {"agree": 0, "disagree": 0, "too_close_to_tell": 2}, "on_each_pair's_order": {"agree": 0, "disagree": 0, "too_close_to_tell": 1}, "mean_difference": 0.0, "mean_absolute_difference_as_percent_of_the_mean_size": null, "mean_absolute_difference_in_changes_between_members_as_percent_of_their_mean_size": null}, "RPBE against rev-vdW-DF2": {"on_each_member's_sign": {"agree": 0, "disagree": 0, "too_close_to_tell": 2}, "on_each_pair's_order": {"agree": 0, "disagree": 0, "too_close_to_tell": 1}, "mean_difference": 0.0, "mean_absolute_difference_as_percent_of_the_mean_size": null, "mean_absolute_difference_in_changes_between_members_as_percent_of_their_mean_size": null}}}]}